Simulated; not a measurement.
{"series": "Pairs of C on a site of O with a defect on a site of O in polar Hf0.5Zr0.5O2 with its cations ordered, at the charge +1", "what_changes": "the partner", "about": "These values are gathered from the members' own records, and the series may have further members that aren't given here. A pair of members is compared in the methods that have both. The methods disagree on it if two put it in opposite orders, each by more than any stated margin, and it's otherwise too close to tell if one is within that margin. Signs are counted likewise. A percentage is null where the mean size is within the margin. Agreement between methods doesn't show that they're right.", "quantities": [{"quantity": "the relaxation volume with the Fermi level tied to the conduction band's edge, in Å³", "methods_and_checks": ["Plane-wave PAW DFT, from supercells' stresses, with each method on its own lattice. Against measurements, and as a share of their mean size, HSE06 missed the volumes of 12 dopants in Si, Ge, GaAs and diamond by 20% on average, the pressure shifts of 16 levels in Si, Ge, GaAs and InP by 19%, and the traceless dipoles of 6 defects in Si and diamond by 26%, with every clear sign right. Most of those levels' shifts are largely the band's own. No other host was checked, and so no oxide or nitride."], "members": [{"member": "F on a site of O", "HSE06": 9.1, "DD-r²SCAN": 9.2, "r²SCAN": 9.3}, {"member": "N on a site of O", "HSE06": 7.7, "DD-r²SCAN": 7.6, "r²SCAN": 7.6}], "agreement": {"margin": 0.7, "all methods": {"on_each_member's_sign": {"agree": 2, "disagree": 0}, "on_each_pair's_order": {"agree": 1, "disagree": 0}}, "DD-r²SCAN against HSE06": {"on_each_member's_sign": {"agree": 2, "disagree": 0}, "on_each_pair's_order": {"agree": 1, "disagree": 0}, "mean_difference": 0.0, "mean_absolute_difference_as_percent_of_the_mean_size": 1.2, "mean_absolute_difference_in_changes_between_members_as_percent_of_their_mean_size": 14.3}, "r²SCAN against HSE06": {"on_each_member's_sign": {"agree": 2, "disagree": 0}, "on_each_pair's_order": {"agree": 1, "disagree": 0}, "mean_difference": 0.05, "mean_absolute_difference_as_percent_of_the_mean_size": 1.8, "mean_absolute_difference_in_changes_between_members_as_percent_of_their_mean_size": 21.4}}}]}